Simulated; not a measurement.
{"series": "The clean faces of Al3Sc in Pm-3m (221)", "what_changes": "the face and its ending", "about": "These values are gathered from the members' own records, and the series may have further members that aren't given here. A pair of members is compared in the methods that have both. The methods disagree on it if two put it in opposite orders, each by more than any stated margin, and it's otherwise too close to tell if one is within that margin. Signs are counted likewise. A percentage is null where the mean size is within the margin. Agreement between methods doesn't show that they're right.", "quantities": [{"quantity": "the surface energy, in J/m²", "methods_and_checks": ["Plane-wave PAW DFT, with no Hubbard U or spin–orbit coupling. rev-vdW-DF2 made the structures, and the other functionals are single points on those. Each energy had a search for lower electronic states, and is extrapolated to no smearing. optB88-vdW is close kin to rev-vdW-DF2, so their agreement shows little, and RPBE has no dispersion, which leaves layered and molecular crystals strained or unbound. Each slab is at least 12 Å thick, with the same ending on both sides and its middle held, and was shaken and relaxed in the face's smallest cell, so no larger reconstruction was searched. optB88-vdW and RPBE have spin on a slab only where rev-vdW-DF2 found a moment. Only up to nine faces with the smallest cells were tried, and none whose two sides can't be alike. Surface energies are at the middle of the range of chemical potentials, whose limits are where the film lies beside its neighbours among the solids that were calculated, by each functional's static energies. The indices are those of a cell with sides of 4.094, 4.094 and 4.094 Å. These surface energies and work functions haven't been checked against measurements."], "members": [{"member": "(111), whose outer planes as cut, with their depths in Å, are Al3Sc 0.0; Al3Sc 2.4; Al3Sc 4.7; Al3Sc 7.1", "rev-vdW-DF2": 1.38, "r²SCAN+rVV10": 1.51, "optB88-vdW": 1.27, "RPBE": 1.09}, {"member": "(100), ending 1, whose outer planes as cut, with their depths in Å, are AlSc 0.0; Al2 2.0; AlSc 4.1; Al2 6.1", "rev-vdW-DF2": 1.47, "r²SCAN+rVV10": 1.58, "optB88-vdW": 1.4, "RPBE": 1.18}, {"member": "(100), ending 2, whose outer planes as cut, with their depths in Å, are Al2 0.0; AlSc 2.0; Al2 4.1; AlSc 6.1", "rev-vdW-DF2": 1.48, "r²SCAN+rVV10": 1.63, "optB88-vdW": 1.37, "RPBE": 1.22}, {"member": "(110), ending 2, whose outer planes as cut, with their depths in Å, are Al2 0.0; AlSc 1.4; Al2 2.9; AlSc 4.3", "rev-vdW-DF2": 1.5, "r²SCAN+rVV10": 1.63, "optB88-vdW": 1.38, "RPBE": 1.25}, {"member": "(211), ending 1, whose outer planes as cut, with their depths in Å, are AlSc 0.0; Al2 0.8; AlSc 1.7; Al2 2.5", "rev-vdW-DF2": 1.56, "r²SCAN+rVV10": 1.7, "optB88-vdW": 1.46, "RPBE": 1.28}, {"member": "(211), ending 2, whose outer planes as cut, with their depths in Å, are Al2 0.0; AlSc 0.8; Al2 1.7; AlSc 2.5", "rev-vdW-DF2": 1.57, "r²SCAN+rVV10": 1.72, "optB88-vdW": 1.45, "RPBE": 1.31}, {"member": "(210), ending 2, whose outer planes as cut, with their depths in Å, are Al2 0.0; AlSc 0.9; Al2 1.8; AlSc 2.7", "rev-vdW-DF2": 1.64, "r²SCAN+rVV10": 1.81, "optB88-vdW": 1.52, "RPBE": 1.39}, {"member": "(110), ending 1, whose outer planes as cut, with their depths in Å, are AlSc 0.0; Al2 1.4; AlSc 2.9; Al2 4.3", "rev-vdW-DF2": 1.7, "r²SCAN+rVV10": 1.85, "optB88-vdW": 1.61, "RPBE": 1.42}, {"member": "(210), ending 1, whose outer planes as cut, with their depths in Å, are AlSc 0.0; Al2 0.9; AlSc 1.8; Al2 2.7", "rev-vdW-DF2": 1.78, "r²SCAN+rVV10": 1.95, "optB88-vdW": 1.68, "RPBE": 1.52}], "agreement": {"margin": 0.03, "all methods": {"on_each_member's_sign": {"agree": 9, "disagree": 0}, "on_each_pair's_order": {"agree": 30, "disagree": 0, "too_close_to_tell": 6}}, "r²SCAN+rVV10 against rev-vdW-DF2": {"on_each_member's_sign": {"agree": 9, "disagree": 0}, "on_each_pair's_order": {"agree": 32, "disagree": 0, "too_close_to_tell": 4}, "mean_difference": 0.144, "mean_absolute_difference_as_percent_of_the_mean_size": 9.2, "mean_absolute_difference_in_changes_between_members_as_percent_of_their_mean_size": 15.3}, "optB88-vdW against rev-vdW-DF2": {"on_each_member's_sign": {"agree": 9, "disagree": 0}, "on_each_pair's_order": {"agree": 32, "disagree": 0, "too_close_to_tell": 4}, "mean_difference": -0.104, "mean_absolute_difference_as_percent_of_the_mean_size": 6.7, "mean_absolute_difference_in_changes_between_members_as_percent_of_their_mean_size": 12.7}, "RPBE against rev-vdW-DF2": {"on_each_member's_sign": {"agree": 9, "disagree": 0}, "on_each_pair's_order": {"agree": 30, "disagree": 0, "too_close_to_tell": 6}, "mean_difference": -0.269, "mean_absolute_difference_as_percent_of_the_mean_size": 17.2, "mean_absolute_difference_in_changes_between_members_as_percent_of_their_mean_size": 12.7}}}]}